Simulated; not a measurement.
{"series": "Thermal ALD on hexagonal MoSi₂(10-11) from MoO2Br2", "what_changes": "the co-reactant", "about": "These values are gathered from the members' own records, and the series may have further members that aren't given here. A pair of members is compared in the methods that have both. The methods disagree on it if two put it in opposite orders, each by more than any stated margin, and it's otherwise too close to tell if one is within that margin. Signs are counted likewise. A percentage is null where the mean size is within the margin. Agreement between methods doesn't show that they're right.", "quantities": [{"quantity": "the lowest temperature at which the film grows, limited or not, in K", "methods_and_checks": ["Our own mean-field simulations of thermal ALD on one face of the film, every 25 °C from 50 to 650 °C, with rate constants from plane-wave DFT: rev-vdW-DF2's structures and vibrations, and each functional's single points. Doses are 10 Pa of the precursor for 2 s and 100 Pa of each co-reactant for 10 s. optB88-vdW is close kin to rev-vdW-DF2, and RPBE has no dispersion, which can give a molecule a false barrier to landing. The model has only the film's own surface and buries free carbon only where a quantity says so, so it can miss the decomposition that ends a real window. It assumes that by-products never return, so that an uphill cycle can run, that a dose of Si or B limits itself, and that just one layer of a compound film can react in a cycle, and mixes freely. It also assumes that H and a co-reactant's own species don't crowd the precursor's, though in DFT's layers they do. Many windows rest on that, so a note gives rev-vdW-DF2's value with shared crowding where it differs. Each cycle has its own list of steps, whose choice can change a carbon-bearing precursor's growth hundreds of times, and decide whether there is any. A full layer can jam, since a step's products need their whole size in it, which can give a false lack of growth. Growth can be very sensitive to those sizes: making one residue 7% smaller cut one cycle's a hundredfold, and giving fragments that differ only in H their own sizes, in place of one, moved some onsets by over 200 K, in several functionals alike. Growth counts as the film's where it's near its composition, the precursor doesn't go on depositing with its residues, and no one foreign solid stays favoured, with over one atom a nm² of its foreign elements on the face, through all the doses (in unlimited growth, the precursor's) of the last cycle, or of most of the last ones where they swing. One usually is after some dose, so a real film may be impure. Growth doesn't count as self-limited where a longer dose of the precursor, or of a co-reactant with Al or Zn, was found to raise the deposit steeply, to several layers. All four functionals put every checked deposition from a halide, a carbonyl or RuO4 too far uphill, by about half of its enthalpy's mean size, so a lack of growth, or etching, may be false even where they agree. This model missed our pass mark against published processes (70% of each outcome right, and temperatures within 50 K, better than guessing their median and 75% in order). So did an earlier version, whose cases guided its changes. It ran at its own doses, on flat faces, and is fitted to no case, but wasn't built blind to any. Growth counted, self-limited or not, at any temperature that the paper tried, unless one foreign solid stayed favoured. The figures are rev-vdW-DF2's. Its new cases are too few for a pass. Of 6 processes that grew the metal, it grew it in 3, but all of those are just old cases with one more dose. In 6 that grew an oxide or a nitride, it grew no metal, but nothing else either. For 7 precursors, its temperatures of decomposition were a mean 219 K from the published ones (42% of the absolute temperature; +162 K with its sign), or 120 K (23%; +40 K) if their carbon can become graphite, against 85 K for guessing their median. Many of the published ones are only upper bounds, and one is disputed. On the old cases, which are no test of the changes, it grew the metal in 19 of the 24 that did (RPBE in 4, and rev-vdW-DF2 in 2 if every adsorbate crowds every other), and wrongly in 3 of the 11 that didn't. It was off by 78 K (16%; +58 K) in 18 lowest reported temperatures of growth, against 47 K for guessing, and by 267 K (50%; +255 K) in 8 of decomposition, or 126 K (24%; +37 K) with graphite, against 86 K. Temperatures outside 50 to 650 °C count as those ends, and without graphite 9 of the 15 precursors didn't decompose below 650 °C. Most of the processes that grew the metal burn the ligands of Ru, Rh or Ir, and none confirms the model's growth from a chloride, or of a silicide or an aluminide. The model also missed our pass mark on published processes for Co, Cu, Ni, Pt, W and four nitrides, with no silicide or aluminide among them. They were listed beforehand, but the model was then changed after runs on closely related cycles, and a few weren't calculated. In rev-vdW-DF2 it grew the metal in 13 of 15 that did (7 if every adsorbate crowds every other, and 4 in RPBE), though two of those were only a Cu precursor's own decomposition. The count stayed at 13 until more of nitrogen's steps were added, which made it 14, but that came after these results had been seen, so the gain is no test. It grew the metal in just 2 of 12 more that had been set aside as poorer tests. It grew a conducting nitride in 2 of 10 that did, and only from 450 °C. Of 28 that gave an oxide, another nitride or nothing, it wrongly grew the conductor in 11 (4 with that crowding), and nothing in 14. With O₂ or O₃ as the only co-reactant, all 12 processes of Co, Cu, Ni and W really gave oxides, but it gave the metal in 7. It was off by a mean 122 K (23% of the absolute temperature; +89 K with its sign) in 11 lowest reported temperatures of growth, most of all on the nitrides, against 79 K for guessing their median. In 11 temperatures of decomposition, many only bounds and none on Cu or Ni, it was off by 264 K (51%; +264 K), or 135 K (26%; +84 K) with graphite, against 66 K. Those figures count as 650 °C the 2 that didn't grow below that, and the 7 that didn't decompose (1 with graphite)."], "members": [{"member": "Si2Cl6 and then H2", "note": "None up to 923 K in rev-vdW-DF2, r²SCAN+rVV10, optB88-vdW and RPBE. MoOBr3 or SiO leaves as fast as its vapour pressure in the model allows at 550 to 625 °C in rev-vdW-DF2; 75 and 550 to 600 °C in optB88-vdW. That rate is an upper bound, and the pressure can be several powers of ten off, so any etching, onset or end of growth there is unsure. Near or below the simulated amounts of O*, DFT's layers rebuild the face or react, so their saturation is unsure, and a real face may go on reacting."}, {"member": "Si2H6", "note": "None up to 923 K in rev-vdW-DF2, r²SCAN+rVV10, optB88-vdW and RPBE. The cycles already deposit from 848 K in rev-vdW-DF2 (solid SiO2) and 873 K in optB88-vdW (solid SiO2), and only the favouring of that solid keeps this from counting. How much of it would form wasn't calculated. MoOBr3 or SiO leaves as fast as its vapour pressure in the model allows at 550 to 650 °C in rev-vdW-DF2; 75 and 550 to 650 °C in optB88-vdW; 425 to 475 °C in RPBE. That rate is an upper bound, and the pressure can be several powers of ten off, so any etching, onset or end of growth there is unsure. Near or below the simulated amounts of O*, DFT's layers rebuild the face or react, so their saturation is unsure, and a real face may go on reacting."}, {"member": "Si3H8", "note": "None up to 923 K in rev-vdW-DF2, r²SCAN+rVV10, optB88-vdW and RPBE. The cycles already deposit from 848 K in rev-vdW-DF2 (solid SiO2) and 873 K in optB88-vdW (solid SiO2), and only the favouring of that solid keeps this from counting. How much of it would form wasn't calculated. MoOBr3 or SiO leaves as fast as its vapour pressure in the model allows at 550 to 650 °C in rev-vdW-DF2; 75 and 550 to 650 °C in optB88-vdW; 425 °C in RPBE. That rate is an upper bound, and the pressure can be several powers of ten off, so any etching, onset or end of growth there is unsure. Near or below the simulated amounts of O*, DFT's layers rebuild the face or react, so their saturation is unsure, and a real face may go on reacting."}, {"member": "SiCl4 and then H2", "note": "None up to 923 K in rev-vdW-DF2, r²SCAN+rVV10, optB88-vdW and RPBE. MoOBr3 or SiO leaves as fast as its vapour pressure in the model allows at 550 to 625 °C in rev-vdW-DF2; 75 and 550 to 600 °C in optB88-vdW. That rate is an upper bound, and the pressure can be several powers of ten off, so any etching, onset or end of growth there is unsure. Near or below the simulated amounts of O*, DFT's layers rebuild the face or react, so their saturation is unsure, and a real face may go on reacting."}, {"member": "SiH2I2", "note": "None up to 923 K in rev-vdW-DF2, r²SCAN+rVV10, optB88-vdW and RPBE. The cycles already deposit from 848 K in rev-vdW-DF2 (solid SiO2) and 873 K in optB88-vdW (solid SiO2), and only the favouring of that solid keeps this from counting. How much of it would form wasn't calculated. MoOBr3 or SiO leaves as fast as its vapour pressure in the model allows at 550 to 650 °C in rev-vdW-DF2; 75 and 550 to 650 °C in optB88-vdW. That rate is an upper bound, and the pressure can be several powers of ten off, so any etching, onset or end of growth there is unsure. Near or below the simulated amounts of I* and O*, DFT's layers rebuild the face or react, so their saturation is unsure, and a real face may go on reacting."}, {"member": "SiH3CH3", "note": "None up to 923 K in r²SCAN+rVV10, optB88-vdW and RPBE. With shared crowding, none. The cycles already deposit from 848 K in rev-vdW-DF2 (solid SiO2) and 848 K in optB88-vdW (solid SiO2), and only the favouring of that solid keeps this from counting. How much of it would form wasn't calculated. MoOBr3 or SiO leaves as fast as its vapour pressure in the model allows at 550 to 650 °C in rev-vdW-DF2; 75 and 550 to 650 °C in optB88-vdW. That rate is an upper bound, and the pressure can be several powers of ten off, so any etching, onset or end of growth there is unsure. Near or below the simulated amounts of O*, DFT's layers rebuild the face or react, so their saturation is unsure, and a real face may go on reacting.", "rev-vdW-DF2": 923.0}, {"member": "SiH3Cl", "note": "None up to 923 K in rev-vdW-DF2, r²SCAN+rVV10 and optB88-vdW. The cycles already deposit from 848 K in rev-vdW-DF2 (solid SiO2) and 873 K in optB88-vdW (solid SiO2), and only the favouring of that solid keeps this from counting. How much of it would form wasn't calculated. MoOBr3 or SiO leaves as fast as its vapour pressure in the model allows at 550 to 650 °C in rev-vdW-DF2; 75 and 550 to 650 °C in optB88-vdW; 425 to 525 °C in RPBE. That rate is an upper bound, and the pressure can be several powers of ten off, so any etching, onset or end of growth there is unsure. Near or below the simulated amounts of O*, DFT's layers rebuild the face or react, so their saturation is unsure, and a real face may go on reacting.", "RPBE": 923.0}, {"member": "SiH3N(CH3)2", "note": "None up to 923 K in rev-vdW-DF2, r²SCAN+rVV10, optB88-vdW and RPBE. MoOBr3 or SiO leaves as fast as its vapour pressure in the model allows at 550 to 650 °C in rev-vdW-DF2; 75 and 550 to 650 °C in optB88-vdW. That rate is an upper bound, and the pressure can be several powers of ten off, so any etching, onset or end of growth there is unsure. Near or below the simulated amounts of O*, DFT's layers rebuild the face or react, so their saturation is unsure, and a real face may go on reacting."}, {"member": "SiH4", "note": "None up to 923 K in rev-vdW-DF2, r²SCAN+rVV10 and optB88-vdW. The cycles already deposit from 848 K in rev-vdW-DF2 (solid SiO2), 873 K in optB88-vdW (solid SiO2) and 723 K in RPBE (solid SiO2), and only the favouring of that solid keeps this from counting. How much of it would form wasn't calculated. MoOBr3 or SiO leaves as fast as its vapour pressure in the model allows at 550 to 650 °C in rev-vdW-DF2; 75 and 550 to 650 °C in optB88-vdW; 425 to 525 °C in RPBE. That rate is an upper bound, and the pressure can be several powers of ten off, so any etching, onset or end of growth there is unsure. Near or below the simulated amounts of O*, DFT's layers rebuild the face or react, so their saturation is unsure, and a real face may go on reacting.", "RPBE": 798.0}, {"member": "SiH4 and then H2", "note": "None up to 923 K in rev-vdW-DF2, r²SCAN+rVV10 and optB88-vdW. The cycles already deposit from 848 K in rev-vdW-DF2 (solid SiO2), 848 K in optB88-vdW (solid SiO2) and 698 K in RPBE (solid SiO2), and only the favouring of that solid keeps this from counting. How much of it would form wasn't calculated. MoOBr3 or SiO leaves as fast as its vapour pressure in the model allows at 550 to 650 °C in rev-vdW-DF2; 75 and 550 to 650 °C in optB88-vdW; 425 to 525 °C in RPBE. That rate is an upper bound, and the pressure can be several powers of ten off, so any etching, onset or end of growth there is unsure. Near or below the simulated amounts of O*, DFT's layers rebuild the face or react, so their saturation is unsure, and a real face may go on reacting.", "RPBE": 773.0}, {"member": "SiHCl3 and then H2", "note": "None up to 923 K in rev-vdW-DF2, r²SCAN+rVV10, optB88-vdW and RPBE. MoOBr3 or SiO leaves as fast as its vapour pressure in the model allows at 550 to 650 °C in rev-vdW-DF2; 75 and 550 to 650 °C in optB88-vdW. That rate is an upper bound, and the pressure can be several powers of ten off, so any etching, onset or end of growth there is unsure. Near or below the simulated amounts of O*, DFT's layers rebuild the face or react, so their saturation is unsure, and a real face may go on reacting."}]}, {"quantity": "the width of the film's window of self-limited growth up to 400 °C, in K (25 for each temperature in it)", "methods_and_checks": ["Our own mean-field simulations of thermal ALD on one face of the film, every 25 °C from 50 to 650 °C, with rate constants from plane-wave DFT: rev-vdW-DF2's structures and vibrations, and each functional's single points. Doses are 10 Pa of the precursor for 2 s and 100 Pa of each co-reactant for 10 s. optB88-vdW is close kin to rev-vdW-DF2, and RPBE has no dispersion, which can give a molecule a false barrier to landing. The model has only the film's own surface and buries free carbon only where a quantity says so, so it can miss the decomposition that ends a real window. It assumes that by-products never return, so that an uphill cycle can run, that a dose of Si or B limits itself, and that just one layer of a compound film can react in a cycle, and mixes freely. It also assumes that H and a co-reactant's own species don't crowd the precursor's, though in DFT's layers they do. Many windows rest on that, so a note gives rev-vdW-DF2's value with shared crowding where it differs. Each cycle has its own list of steps, whose choice can change a carbon-bearing precursor's growth hundreds of times, and decide whether there is any. A full layer can jam, since a step's products need their whole size in it, which can give a false lack of growth. Growth can be very sensitive to those sizes: making one residue 7% smaller cut one cycle's a hundredfold, and giving fragments that differ only in H their own sizes, in place of one, moved some onsets by over 200 K, in several functionals alike. Growth counts as the film's where it's near its composition, the precursor doesn't go on depositing with its residues, and no one foreign solid stays favoured, with over one atom a nm² of its foreign elements on the face, through all the doses (in unlimited growth, the precursor's) of the last cycle, or of most of the last ones where they swing. One usually is after some dose, so a real film may be impure. Growth doesn't count as self-limited where a longer dose of the precursor, or of a co-reactant with Al or Zn, was found to raise the deposit steeply, to several layers. All four functionals put every checked deposition from a halide, a carbonyl or RuO4 too far uphill, by about half of its enthalpy's mean size, so a lack of growth, or etching, may be false even where they agree. This model missed our pass mark against published processes (70% of each outcome right, and temperatures within 50 K, better than guessing their median and 75% in order). So did an earlier version, whose cases guided its changes. It ran at its own doses, on flat faces, and is fitted to no case, but wasn't built blind to any. Growth counted, self-limited or not, at any temperature that the paper tried, unless one foreign solid stayed favoured. The figures are rev-vdW-DF2's. Its new cases are too few for a pass. Of 6 processes that grew the metal, it grew it in 3, but all of those are just old cases with one more dose. In 6 that grew an oxide or a nitride, it grew no metal, but nothing else either. For 7 precursors, its temperatures of decomposition were a mean 219 K from the published ones (42% of the absolute temperature; +162 K with its sign), or 120 K (23%; +40 K) if their carbon can become graphite, against 85 K for guessing their median. Many of the published ones are only upper bounds, and one is disputed. On the old cases, which are no test of the changes, it grew the metal in 19 of the 24 that did (RPBE in 4, and rev-vdW-DF2 in 2 if every adsorbate crowds every other), and wrongly in 3 of the 11 that didn't. It was off by 78 K (16%; +58 K) in 18 lowest reported temperatures of growth, against 47 K for guessing, and by 267 K (50%; +255 K) in 8 of decomposition, or 126 K (24%; +37 K) with graphite, against 86 K. Temperatures outside 50 to 650 °C count as those ends, and without graphite 9 of the 15 precursors didn't decompose below 650 °C. Most of the processes that grew the metal burn the ligands of Ru, Rh or Ir, and none confirms the model's growth from a chloride, or of a silicide or an aluminide. The model also missed our pass mark on published processes for Co, Cu, Ni, Pt, W and four nitrides, with no silicide or aluminide among them. They were listed beforehand, but the model was then changed after runs on closely related cycles, and a few weren't calculated. In rev-vdW-DF2 it grew the metal in 13 of 15 that did (7 if every adsorbate crowds every other, and 4 in RPBE), though two of those were only a Cu precursor's own decomposition. The count stayed at 13 until more of nitrogen's steps were added, which made it 14, but that came after these results had been seen, so the gain is no test. It grew the metal in just 2 of 12 more that had been set aside as poorer tests. It grew a conducting nitride in 2 of 10 that did, and only from 450 °C. Of 28 that gave an oxide, another nitride or nothing, it wrongly grew the conductor in 11 (4 with that crowding), and nothing in 14. With O₂ or O₃ as the only co-reactant, all 12 processes of Co, Cu, Ni and W really gave oxides, but it gave the metal in 7. It was off by a mean 122 K (23% of the absolute temperature; +89 K with its sign) in 11 lowest reported temperatures of growth, most of all on the nitrides, against 79 K for guessing their median. In 11 temperatures of decomposition, many only bounds and none on Cu or Ni, it was off by 264 K (51%; +264 K), or 135 K (26%; +84 K) with graphite, against 66 K. Those figures count as 650 °C the 2 that didn't grow below that, and the 7 that didn't decompose (1 with graphite)."], "members": [{"member": "Si2Cl6 and then H2", "note": "MoOBr3 or SiO leaves as fast as its vapour pressure in the model allows at 550 to 625 °C in rev-vdW-DF2; 75 and 550 to 600 °C in optB88-vdW. That rate is an upper bound, and the pressure can be several powers of ten off, so any etching, onset or end of growth there is unsure. Near or below the simulated amounts of O*, DFT's layers rebuild the face or react, so their saturation is unsure, and a real face may go on reacting.", "rev-vdW-DF2": 0.0, "r²SCAN+rVV10": 0.0, "optB88-vdW": 0.0, "RPBE": 0.0}, {"member": "Si2H6", "note": "MoOBr3 or SiO leaves as fast as its vapour pressure in the model allows at 550 to 650 °C in rev-vdW-DF2; 75 and 550 to 650 °C in optB88-vdW; 425 to 475 °C in RPBE. That rate is an upper bound, and the pressure can be several powers of ten off, so any etching, onset or end of growth there is unsure. Near or below the simulated amounts of O*, DFT's layers rebuild the face or react, so their saturation is unsure, and a real face may go on reacting.", "rev-vdW-DF2": 0.0, "r²SCAN+rVV10": 0.0, "optB88-vdW": 0.0, "RPBE": 0.0}, {"member": "Si3H8", "note": "MoOBr3 or SiO leaves as fast as its vapour pressure in the model allows at 550 to 650 °C in rev-vdW-DF2; 75 and 550 to 650 °C in optB88-vdW; 425 °C in RPBE. That rate is an upper bound, and the pressure can be several powers of ten off, so any etching, onset or end of growth there is unsure. Near or below the simulated amounts of O*, DFT's layers rebuild the face or react, so their saturation is unsure, and a real face may go on reacting.", "rev-vdW-DF2": 0.0, "r²SCAN+rVV10": 0.0, "optB88-vdW": 0.0, "RPBE": 0.0}, {"member": "SiCl4 and then H2", "note": "MoOBr3 or SiO leaves as fast as its vapour pressure in the model allows at 550 to 625 °C in rev-vdW-DF2; 75 and 550 to 600 °C in optB88-vdW. That rate is an upper bound, and the pressure can be several powers of ten off, so any etching, onset or end of growth there is unsure. Near or below the simulated amounts of O*, DFT's layers rebuild the face or react, so their saturation is unsure, and a real face may go on reacting.", "rev-vdW-DF2": 0.0, "r²SCAN+rVV10": 0.0, "optB88-vdW": 0.0, "RPBE": 0.0}, {"member": "SiH2I2", "note": "MoOBr3 or SiO leaves as fast as its vapour pressure in the model allows at 550 to 650 °C in rev-vdW-DF2; 75 and 550 to 650 °C in optB88-vdW. That rate is an upper bound, and the pressure can be several powers of ten off, so any etching, onset or end of growth there is unsure. Near or below the simulated amounts of I* and O*, DFT's layers rebuild the face or react, so their saturation is unsure, and a real face may go on reacting.", "rev-vdW-DF2": 0.0, "r²SCAN+rVV10": 0.0, "optB88-vdW": 0.0, "RPBE": 0.0}, {"member": "SiH3CH3", "note": "MoOBr3 or SiO leaves as fast as its vapour pressure in the model allows at 550 to 650 °C in rev-vdW-DF2; 75 and 550 to 650 °C in optB88-vdW. That rate is an upper bound, and the pressure can be several powers of ten off, so any etching, onset or end of growth there is unsure. Near or below the simulated amounts of O*, DFT's layers rebuild the face or react, so their saturation is unsure, and a real face may go on reacting.", "rev-vdW-DF2": 0.0, "r²SCAN+rVV10": 0.0, "optB88-vdW": 0.0, "RPBE": 0.0}, {"member": "SiH3Cl", "note": "MoOBr3 or SiO leaves as fast as its vapour pressure in the model allows at 550 to 650 °C in rev-vdW-DF2; 75 and 550 to 650 °C in optB88-vdW; 425 to 525 °C in RPBE. That rate is an upper bound, and the pressure can be several powers of ten off, so any etching, onset or end of growth there is unsure. Near or below the simulated amounts of O*, DFT's layers rebuild the face or react, so their saturation is unsure, and a real face may go on reacting.", "rev-vdW-DF2": 0.0, "r²SCAN+rVV10": 0.0, "optB88-vdW": 0.0, "RPBE": 0.0}, {"member": "SiH3N(CH3)2", "note": "MoOBr3 or SiO leaves as fast as its vapour pressure in the model allows at 550 to 650 °C in rev-vdW-DF2; 75 and 550 to 650 °C in optB88-vdW. That rate is an upper bound, and the pressure can be several powers of ten off, so any etching, onset or end of growth there is unsure. Near or below the simulated amounts of O*, DFT's layers rebuild the face or react, so their saturation is unsure, and a real face may go on reacting.", "rev-vdW-DF2": 0.0, "r²SCAN+rVV10": 0.0, "optB88-vdW": 0.0, "RPBE": 0.0}, {"member": "SiH4", "note": "MoOBr3 or SiO leaves as fast as its vapour pressure in the model allows at 550 to 650 °C in rev-vdW-DF2; 75 and 550 to 650 °C in optB88-vdW; 425 to 525 °C in RPBE. That rate is an upper bound, and the pressure can be several powers of ten off, so any etching, onset or end of growth there is unsure. Near or below the simulated amounts of O*, DFT's layers rebuild the face or react, so their saturation is unsure, and a real face may go on reacting.", "rev-vdW-DF2": 0.0, "r²SCAN+rVV10": 0.0, "optB88-vdW": 0.0, "RPBE": 0.0}, {"member": "SiH4 and then H2", "note": "MoOBr3 or SiO leaves as fast as its vapour pressure in the model allows at 550 to 650 °C in rev-vdW-DF2; 75 and 550 to 650 °C in optB88-vdW; 425 to 525 °C in RPBE. That rate is an upper bound, and the pressure can be several powers of ten off, so any etching, onset or end of growth there is unsure. Near or below the simulated amounts of O*, DFT's layers rebuild the face or react, so their saturation is unsure, and a real face may go on reacting.", "rev-vdW-DF2": 0.0, "r²SCAN+rVV10": 0.0, "optB88-vdW": 0.0, "RPBE": 0.0}, {"member": "SiHCl3 and then H2", "note": "MoOBr3 or SiO leaves as fast as its vapour pressure in the model allows at 550 to 650 °C in rev-vdW-DF2; 75 and 550 to 650 °C in optB88-vdW. That rate is an upper bound, and the pressure can be several powers of ten off, so any etching, onset or end of growth there is unsure. Near or below the simulated amounts of O*, DFT's layers rebuild the face or react, so their saturation is unsure, and a real face may go on reacting.", "rev-vdW-DF2": 0.0, "r²SCAN+rVV10": 0.0, "optB88-vdW": 0.0, "RPBE": 0.0}], "agreement": {"margin": 25.0, "all methods but RPBE": {"on_each_member's_sign": {"agree": 0, "disagree": 0, "too_close_to_tell": 11}, "on_each_pair's_order": {"agree": 0, "disagree": 0, "too_close_to_tell": 55}}, "all methods": {"on_each_member's_sign": {"agree": 0, "disagree": 0, "too_close_to_tell": 11}, "on_each_pair's_order": {"agree": 0, "disagree": 0, "too_close_to_tell": 55}}, "r²SCAN+rVV10 against rev-vdW-DF2": {"on_each_member's_sign": {"agree": 0, "disagree": 0, "too_close_to_tell": 11}, "on_each_pair's_order": {"agree": 0, "disagree": 0, "too_close_to_tell": 55}, "mean_difference": 0.0, "mean_absolute_difference_as_percent_of_the_mean_size": null, "mean_absolute_difference_in_changes_between_members_as_percent_of_their_mean_size": null}, "optB88-vdW against rev-vdW-DF2": {"on_each_member's_sign": {"agree": 0, "disagree": 0, "too_close_to_tell": 11}, "on_each_pair's_order": {"agree": 0, "disagree": 0, "too_close_to_tell": 55}, "mean_difference": 0.0, "mean_absolute_difference_as_percent_of_the_mean_size": null, "mean_absolute_difference_in_changes_between_members_as_percent_of_their_mean_size": null}, "RPBE against rev-vdW-DF2": {"on_each_member's_sign": {"agree": 0, "disagree": 0, "too_close_to_tell": 11}, "on_each_pair's_order": {"agree": 0, "disagree": 0, "too_close_to_tell": 55}, "mean_difference": 0.0, "mean_absolute_difference_as_percent_of_the_mean_size": null, "mean_absolute_difference_in_changes_between_members_as_percent_of_their_mean_size": null}}}]}